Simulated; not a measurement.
{"title": "Si (adatom) + Al (top layer) → Si (top layer) + Al (adatom), on AlN(10-10)", "sort": "incorporation of an adatom", "process": "epitaxy on AlN from the vapour, or its doping, pretreatment or contamination", "equation": "Si (adatom) + Al (top layer) → Si (top layer) + Al (adatom)", "surface": "AlN(10-10): the unreconstructed m-plane. It is clean.", "series": [{"series": "incorporation of an adatom, as the crystal changes (dopant: Si; its sublattice: cation sites; face: (10-10); cover: none)", "what_changes": "the crystal", "here": "AlN"}, {"series": "incorporation of an adatom, as the dopant changes (its sublattice: cation sites; crystal: AlN; face: (10-10); cover: none)", "what_changes": "the dopant", "here": "Si"}, {"series": "incorporation of an adatom, as the face changes (dopant: Si; its sublattice: cation sites; crystal: AlN; cover: none)", "what_changes": "the face", "here": "(10-10)"}], "method": {"slab": "The slab has 6 atomic layers, and was built at the bulk's r²SCAN+rVV10 lattice constants. Its lowest two layers are held, as is the underside's ending of H. The top's reconstruction and cover were chosen, and weren't tested against others. For this record DFT relaxed all but the 48 held atoms of the slab's 113 (Al₄₈SiN₄₈H₁₆), in a periodic cell of 12.42 by 9.95 Å at 90° (1.23 nm²) that is 22.5 Å high.", "dft": "Plane-wave PAW DFT in our DFT code, with a cutoff of 510 eV (around which the plane waves fade out), a 2×2 mesh of k-points shifted from Γ by 0.5 and 0.5 of a step, Gaussian smearing of 0.02 eV and a dipole correction. Structures were converged on r²SCAN+rVV10's own forces, to 0.03 eV/Å unless a doubt says otherwise, by our optimiser, in which a learned potential only chooses the next point. Each energy is then a single point with a search for lower electronic states, magnetic ones included. The values in HSE06-D3(BJ), rev-vdW-DF2, RPBE and ωB97M-V are such single points on r²SCAN+rVV10's structures, and not those methods' own minima or saddles. RPBE has no dispersion term, so can put a state that dispersion binds, as it does a large adsorbed molecule, far too high.", "search": "Where a state's sites or forms were searched, that was done with the potential PET-MAD (PET-MAD-S 1.6, learned from r²SCAN without spin), with D3(BJ) added. DFT relaxed the lowest few, and its lowest is given, passing over any that were seen to have split or swapped atoms. A lower form may exist."}, "known_errors": ["This sort of energy hasn't been checked against measurements.", "On our structures, mostly of non-metals, VASP's single points repeated 133 of r²SCAN+rVV10's barriers to 0.008 eV on average (1% of their mean size), and 159 reaction energies to 0.012 eV (1%). A finer k-mesh moved such values by under 0.01 eV on average (under 1%), and by 0.17 eV at most.", "Energies are electronic ones, extrapolated to no smearing, with no zero-point, thermal or entropy terms and no spin–orbit coupling. They hold for this slab and coverage, and the slab's size wasn't varied for this case."], "values": [{"quantity": "incorporation energy", "definition": "The change in energy as an adatom of Si and one Al atom of the top layer swap roles, which is negative where that is favoured. Each adatom is in the lowest place that was found near the site, other than those in which it enters the lattice, which can be lower. No path between the two was calculated.", "eV": {"r²SCAN+rVV10": 0.05, "HSE06-D3(BJ)": 0.12, "rev-vdW-DF2": 0.06, "RPBE": 0.14}, "agreement": "The slab's 3 methods with dispersion agree on the sign, and span 0.07 eV. RPBE, without dispersion, has the same sign as r²SCAN+rVV10."}], "states": {"about": "All of these are r²SCAN+rVV10's, unless a key names another method. An atom's number is its place in the cell, and a bonded neighbour is any atom within about 1.3 times the sum of the covalent radii, which at a saddle can be a mere contact. Atoms' moments are Hirshfeld's. A slab's gap and edges are those of the whole thin slab at its k-points, surface states and underside included, so they aren't the material's own. Those points omit Γ, so they can overstate even the slab's gap, and serve only to compare states. The dipole is the whole cell's, and is positive where its positive end is on top.", "each": [{"state": "Si as an adatom", "formula": "Al₄₈SiN₄₈H₁₆", "forms_relaxed_by_dft": 3, "bonded_neighbours_Å": {"Si113": "N6 2.04, N7 2.04, Al27 2.57", "Al2": "N23 1.84, N6 1.85, N22 1.90"}, "bader_charges_e": {"Si113": 0.39, "Al2": 2.3}, "gap_eV": {"r²SCAN+rVV10": 1.56, "HSE06-D3(BJ)": 2.02}, "band_edges_from_the_vacuum_eV": {"r²SCAN+rVV10": {"highest_filled": -4.42, "lowest_empty": -2.86}, "HSE06-D3(BJ)": {"highest_filled": -4.62, "lowest_empty": -2.6}}, "dipole_e_Å": 0.65, "positions_Å": "Al2 4.80 2.48 13.71; N6 4.79 4.33 13.72; N7 7.62 4.33 13.72; N22 3.16 1.88 12.95; N23 6.21 1.81 12.72; Al27 6.21 4.97 12.72; Si113 6.20 4.25 15.19"}, {"state": "Si in the top layer, and the Al atom that it displaced as an adatom nearby", "formula": "Al₄₈SiN₄₈H₁₆", "forms_relaxed_by_dft": 7, "bonded_neighbours_Å": {"Al113": "N14 1.88, Si2 2.76", "Si2": "N6 1.70, N22 1.84, N23 1.84, Al113 2.76"}, "bader_charges_e": {"Al113": 0.99, "Si2": 1.98}, "moments_muB": {"cell": 0.0, "Al10": -0.38, "Al113": 0.32, "Si2": 0.17}, "gap_eV": {"r²SCAN+rVV10": 1.01, "HSE06-D3(BJ)": 1.28}, "band_edges_from_the_vacuum_eV": {"r²SCAN+rVV10": {"highest_filled": -4.36, "lowest_empty": -3.35}, "HSE06-D3(BJ)": {"highest_filled": -4.48, "lowest_empty": -3.2}}, "dipole_e_Å": 0.66, "positions_Å": "Si2 4.66 2.46 13.78; N6 4.66 4.15 13.65; N14 4.66 -0.59 13.66; N22 3.17 1.87 12.87; N23 6.14 1.87 12.87; Al113 4.66 0.20 15.37"}]}, "run_times": ["relaxations with the learned potential PET-MAD and D3(BJ), 2 runs (113 atoms): 145 to 270 s each on 8 vCPUs (AMD EPYC).", "r²SCAN+rVV10 relaxation in our DFT code, with the learned potential PET-MAD choosing the steps, 14 runs (113 atoms): 49 to 558 s each on 16 vCPUs (AMD EPYC, Intel Xeon).", "r²SCAN+rVV10 single point in our DFT code, with a search for lower electronic states, 14 runs (113 atoms): 139 to 754 s each on 16 vCPUs (AMD EPYC, Intel Xeon).", "rev-vdW-DF2 single point in our DFT code, with a search for lower electronic states, 2 runs (113 atoms): 96 to 135 s each on 16 vCPUs (AMD EPYC, Intel Xeon).", "RPBE single point in our DFT code, with a search for lower electronic states, 2 runs (113 atoms): 105 to 113 s each on 16 vCPUs (AMD EPYC).", "HSE06-D3(BJ) single point in our DFT code, with a search for lower electronic states, 2 runs (113 atoms): 16 to 17 s each on one H200.", "ωB97M-V single point in our DFT code, with a search for lower electronic states (113 atoms): 37 s on one H200."]}